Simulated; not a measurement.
{"series": "Adsorption of the fluoromethanes on Si(100)-(2×1), with one OH and one H on each dimer, and every OH on the same side of the row", "what_changes": "the number of F", "about": "These values are gathered from the members' own records, and the series may have further members that aren't given here. A pair of members is compared in the methods that have both. The methods disagree on it if two put it in opposite orders, each by more than any stated margin, and it's otherwise too close to tell if one is within that margin. Signs are counted likewise. A percentage is null where the mean size is within the margin. Agreement between methods doesn't show that they're right.", "quantities": [{"quantity": "adsorption energy, in eV", "methods_and_checks": ["Plane-wave PAW DFT, with one adsorbate in a periodic slab's cell. A learned potential proposed the poses, r²SCAN+rVV10 relaxed the best, and the other functionals took its lowest structure, which they relaxed again on metals and left as it was elsewhere, so another form may be lower in them. Each value is for the lowest structure found in which the adsorbate stays whole, counted from the clean slab and the free adsorbate, and is negative for binding. A member that reacted in every start, or in effect in its lowest structure, is missing. Reactions weren't searched for and no barrier was calculated, so a member with no remark on a lower product may be only metastable too. Members can also differ in their cell, as each one's coverage shows, and unlike surfaces in their slab's thickness and in how fully they're ended."], "members": [{"member": "CH4", "note": "0.8 per nm²; no bond to the surface; counted from a metastable form of the clean slab; its class is unchecked against measurements", "r²SCAN+rVV10": -0.14, "rev-vdW-DF2": -0.12, "RPBE-D3": -0.14, "HSE06-D3": -0.15, "ωB97M-V": -0.15}, {"member": "CH3F", "note": "0.8 per nm²; hydrogen-bonded; counted from a metastable form of the clean slab; its class is unchecked against measurements", "r²SCAN+rVV10": -0.34, "rev-vdW-DF2": -0.31, "RPBE-D3": -0.27, "HSE06-D3": -0.31, "ωB97M-V": -0.33}, {"member": "CH2F2", "note": "0.8 per nm²; hydrogen-bonded; counted from a metastable form of the clean slab; its class is unchecked against measurements", "r²SCAN+rVV10": -0.35, "rev-vdW-DF2": -0.28, "RPBE-D3": -0.21, "HSE06-D3": -0.26, "ωB97M-V": -0.36}, {"member": "CHF3", "note": "0.8 per nm²; hydrogen-bonded; counted from a metastable form of the clean slab; its class is unchecked against measurements", "r²SCAN+rVV10": -0.33, "rev-vdW-DF2": -0.26, "RPBE-D3": -0.18, "HSE06-D3": -0.23, "ωB97M-V": -0.33}, {"member": "CF4", "note": "0.8 per nm²; hydrogen-bonded; counted from a metastable form of the clean slab; its class is unchecked against measurements", "r²SCAN+rVV10": -0.23, "rev-vdW-DF2": -0.16, "RPBE-D3": -0.09, "HSE06-D3": -0.14, "ωB97M-V": -0.23}], "agreement": {"margin": 0.05, "all methods": {"on_each_member's_sign": {"agree": 5, "disagree": 0}, "on_each_pair's_order": {"agree": 5, "disagree": 0, "too_close_to_tell": 5}}, "rev-vdW-DF2 against r²SCAN+rVV10": {"on_each_member's_sign": {"agree": 5, "disagree": 0}, "on_each_pair's_order": {"agree": 6, "disagree": 0, "too_close_to_tell": 4}, "mean_difference": 0.052, "mean_absolute_difference_as_percent_of_the_mean_size": 18.7, "mean_absolute_difference_in_changes_between_members_as_percent_of_their_mean_size": 26.4}, "RPBE-D3 against r²SCAN+rVV10": {"on_each_member's_sign": {"agree": 5, "disagree": 0}, "on_each_pair's_order": {"agree": 5, "disagree": 0, "too_close_to_tell": 5}, "mean_difference": 0.1, "mean_absolute_difference_as_percent_of_the_mean_size": 36.0, "mean_absolute_difference_in_changes_between_members_as_percent_of_their_mean_size": 69.8}, "HSE06-D3 against r²SCAN+rVV10": {"on_each_member's_sign": {"agree": 5, "disagree": 0}, "on_each_pair's_order": {"agree": 6, "disagree": 0, "too_close_to_tell": 4}, "mean_difference": 0.06, "mean_absolute_difference_as_percent_of_the_mean_size": 23.0, "mean_absolute_difference_in_changes_between_members_as_percent_of_their_mean_size": 52.8}, "ωB97M-V against r²SCAN+rVV10": {"on_each_member's_sign": {"agree": 5, "disagree": 0}, "on_each_pair's_order": {"agree": 7, "disagree": 0, "too_close_to_tell": 3}, "mean_difference": -0.002, "mean_absolute_difference_as_percent_of_the_mean_size": 2.2, "mean_absolute_difference_in_changes_between_members_as_percent_of_their_mean_size": 9.4}}}]}